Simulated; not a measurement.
{"material": "Pm-3m HoMg(111) on P-3m1 HfS₂(0001)", "family": "metals on semiconductors and insulators", "design": {"substrate": "HfS2", "film": "HoMg", "fit": 1}, "method": "One abrupt interface between two stoichiometric slabs in vacuum, at 0 K, with the film strained to the substrate. Indices are on the axes of each space group's standard setting. Each crystal was relaxed beforehand in r²SCAN+rVV10 in VASP. The learned potential PET-MAD ranked its faces and endings, and with D3 chose the arrangement, and but for magnetic metals and some other magnets set the film's thinning and inner displacements and each slab's far face, which DFT holds as they are. r²SCAN+rVV10 in our DFT code (PAW, 480 eV, dipole correction) relaxed up to 6 Å on each side of the interface, and the same atoms of each slab alone, for up to three pairs of endings. The values are those of the pair with the highest work of separation less the cost of its two cuts, which is the potential's less what the bare slabs gain in DFT. Band edges are those of the unstrained bulk crystals in HSE06, plus any spin–orbit shift from r²SCAN in VASP, lined up by the atoms' potentials in each slab's middle, and followed to the interface along any field there.", "check_against_measurements": {"summary": "The barriers were compared with published measurements on 249 pairs, whatever face was measured and with a pair's two barriers related by its measured gap, and were 0.45 eV off for electrons and 0.53 for holes (root mean square), with the largest misses on wide gaps. Their differences between two substrates under one metal beat predicting none, though for electrons only narrowly without the gaps of over 5 eV, but those between two metals on one substrate didn't: they were 0.44 eV off against 0.38, though 70% of those measured at 0.2 eV or more had the right sign. The works were compared with those of 62 pairs, mostly from liquid drops on ceramics or glass and then raised by 28% (the median by which the solid metals' calculated surface energies exceed their liquids' measured surface tensions), and were 0.76 J/m² too high on average, most of all on nitrides, SiC and diamond, and their differences were worse than predicting none (1.04 against 0.54 J/m²). The dipole is unchecked. Where two metals' barriers were calculated to differ by 0.65 eV or more, the measured difference was typically a third of that, so a ranking of metals is the calculation's, and may not hold in real contacts. The 25 electron barriers that were calculated at 0.6 eV or less, with 1.5 eV or more for holes, were 0.5 eV too low on average. About a fifth of the library was added after this comparison: most of its magnets, ordered alloys and semimetals, every crystal of over 24 atoms, and those with Pr, Nd or a noble gas. Eleven electron barriers with those metals, seven of them Cr's, were then 0.77 eV off, or 0.43 without Cr on BN, which was 2.2 eV too low. Three more were stopped unfinished.", "properties": {"electron barrier": {"bar": "missed, with an error in a change of substrate of 0.63 eV, against a bar of 0.40 and 1.31 for predicting no change", "least_change_taken_as_resolved": "0.65 eV"}, "hole barrier": {"bar": "missed, with an error in a change of substrate of 0.80 eV, against a bar of 0.40 and 1.71 for predicting no change", "least_change_taken_as_resolved": "0.8 eV"}}, "failed": {"a barrier's change between two metals on one substrate": "an error of 0.44 eV, against a bar of 0.40 and 0.38 for predicting no change", "work of separation": "an error in a change of 1.04 J/m², against a bar of 0.45 and 0.54 for predicting no change"}}, "known_limit": "Against measurements of liquid metals on crystals with a gap, this method's works of separation did worse than predicting no change. They are those of ideal, clean faces, and can be many times the measured ones, above all on diamond, SiC and nitrides. Where our DFT code holds a lanthanide's 4f shell in the core, it uses pslibrary's PAW files with an added f projector. That projector was set by agreement with VASP, so a repeat in VASP isn't wholly independent.", "warnings": ["The 4f electrons of Ho are held in the core, as for a trivalent atom, by pslibrary's PAW files with an added f projector that was set by agreement with VASP.", "Nothing tests how far the two crystals would react in time, or whether this interface could be grown. Other faces, endings or oxygen contents can give very different values."], "substrate": {"formula": "HfS2", "space_group": "P-3m1", "lattice_lengths_A": [3.63, 3.63, 5.885], "face": "(0001)", "cells_in_the_ending": 1, "outer_planes_before_relaxing": "S, Hf at 1.4 Å, S at 2.9 Å", "on_the_relaxed_bare_face": "each element's outermost atom lies at a depth of 0.0 Å for S and 1.4 Å for Hf", "hse06_gap_eV": 1.85, "r2scan_rvv10_gap_without_spin_orbit_coupling_eV": 1.33, "spin_orbit_coupling_included": true, "bare_ionisation_energy_eV": 6.81, "bare_electron_affinity_eV": 4.96}, "film": {"formula": "HoMg", "space_group": "Pm-3m", "lattice_lengths_A": [3.764, 3.764, 3.764], "face": "(111)", "cells_in_the_ending": 1, "outer_planes_before_relaxing": "Ho, Mg at 1.1 Å, Ho at 2.2 Å", "on_the_relaxed_bare_face": "each element's outermost atom lies at a depth of 0.0 Å for Ho and 0.9 Å for Mg", "note": "The lattice lengths are the unstrained crystal's, and the bare levels the strained film's.", "bare_work_function_eV": 2.9}, "fit": "4 cells of HoMg(111) on 9 of HfS₂(0001), with [1-10] along [11-20], in 102.7 Å² and 156 atoms; the film is strained by +2.3% and +2.3% in the plane and −0.4% along its normal", "values": {"electron_barrier_eV": 0.32, "hole_barrier_eV": 1.53, "work_of_separation_J_per_m2": 1.74, "shortest_distance_across_A": 2.62, "interface_dipole_eV": -2.38}, "standard_errors": {}, "definitions": {"electron_barrier_eV": "The substrate's conduction edge less the Fermi level.", "hole_barrier_eV": "The Fermi level less the substrate's valence edge.", "work_of_separation_J_per_m2": "The energy to part the interface into two relaxed slabs, with the film still strained.", "shortest_distance_across_A": "The shortest distance between an atom of the substrate and one of the film.", "interface_dipole_eV": "How far joining raises the film's levels against the substrate's, from where a common vacuum level puts them."}, "search": ["the learned potential PET-MAD, with D3's dispersion, relaxed 32 placings of 2 pairs of endings, and has a work of separation of 1.79 J/m² for this one", "HfS₂ ends, before relaxing and in one cell of its face, in S, Hf at 1.4 Å, S at 2.9 Å", "HoMg ends, before relaxing and in one cell of its face, in Ho, Mg at 1.1 Å, Ho at 2.2 Å", "the potential has no spin, and was given Y in place of Ho"], "other_endings": ["in the same DFT with HoMg ending in Mg, Ho at 1.1 Å, Mg at 2.2 Å, which ranks 0.38 J/m² behind: electron barrier 0.24 eV, hole barrier 1.61 eV, dipole −1.75 eV and work of separation 1.36 J/m², with a bare work function of 3.45 eV for HoMg and Mg–S nearest across (its joined cell's furthest atom, of Ho, moved 1.20 Å; less sure, for charge in r²SCAN's own bands)"], "bonding": "shortest distance across 2.62 Å (Ho–S, the film's atom first); contacts within 1.17 times their covalent radii and 0.7 Å of both atoms' shortest: Ho–S 11.7 per nm² at 2.62–2.75 Å, Ho–Hf 1.0 per nm² at 3.36 Å", "structure": {"cell_A": [[10.889, 0.0, 0.0], [-5.445, 9.431, 0.0], [0.0, 0.0, 48.0]], "symbols": "S Hf S S Hf S S Hf S S Hf S S Hf S S Hf S S Hf S S Hf S S Hf S S Hf S S Hf S S Hf S S Hf S S Hf S S Hf S S Hf S S Hf S S Hf S S Hf S S Hf S S Hf S S Hf S S Hf S S Hf S S Hf S S Hf S S Hf S S Hf S S Hf S S Hf S S Hf S S Hf S S Hf S S Hf S S Hf S S Hf S Mg Ho Mg Ho Mg Ho Mg Ho Mg Ho Mg Ho Mg Ho Mg Ho Mg Ho Mg Ho Mg Ho Mg Ho Mg Ho Mg Ho Mg Ho Mg Ho Mg Ho Mg Ho Mg Ho Mg Ho Mg Ho Mg Ho Mg Ho Mg Ho", "substrate_atoms": 108, "positions_from_the_learned_potential_A": [[1.81, 1.04, 6.95], [5.44, 9.42, 8.39], [-0.0, 2.09, 9.83], [1.81, 1.05, 12.84], [0.0, 0.0, 14.27], [-0.0, 2.1, 15.71], [1.81, 1.05, 18.72], [0.0, 0.0, 20.16], [-0.0, 2.1, 21.59], [1.79, 1.07, 24.53], [-0.02, 0.06, 25.97], [0.1, 2.05, 27.6], [-0.0, 4.18, 6.95], [9.07, 3.13, 8.39], [-1.82, 5.23, 9.83], [-0.0, 4.19, 12.84], [-1.81, 3.14, 14.27], [-1.81, 5.24, 15.71], [-0.0, 4.19, 18.72], [-1.81, 3.14, 20.16], [-1.81, 5.24, 21.59], [-0.05, 4.17, 24.6], [-1.82, 3.15, 26.17], [-1.82, 5.36, 27.6], [-1.82, 7.33, 6.95], [7.25, 6.27, 8.39], [-3.63, 8.38, 9.83], [-1.81, 7.33, 12.84], [-3.63, 6.29, 14.27], [-3.63, 8.38, 15.71], [-1.81, 7.33, 18.72], [-3.63, 6.29, 20.16], [-3.63, 8.38, 21.59], [-1.82, 7.32, 24.53], [-3.59, 6.26, 25.97], [-3.61, 8.41, 27.48], [5.44, 1.04, 6.95], [-1.82, 9.42, 8.39], [3.63, 2.09, 9.83], [5.44, 1.05, 12.84], [3.63, 0.0, 14.27], [3.63, 2.1, 15.71], [5.44, 1.05, 18.72], [3.63, 0.0, 20.16], [3.63, 2.1, 21.59], [5.47, 1.07, 24.53], [3.63, 0.01, 25.86], [3.63, 2.08, 27.49], [3.63, 4.18, 6.95], [1.81, 3.13, 8.39], [1.81, 5.23, 9.83], [3.63, 4.19, 12.84], [1.81, 3.14, 14.27], [1.81, 5.24, 15.71], [3.63, 4.19, 18.72], [1.81, 3.14, 20.16], [1.81, 5.24, 21.59], [3.63, 4.12, 24.55], [1.76, 3.14, 25.97], [1.92, 5.31, 27.42], [1.81, 7.33, 6.95], [-0.01, 6.27, 8.39], [-0.0, 8.38, 9.83], [1.81, 7.33, 12.84], [-0.0, 6.29, 14.27], [-0.0, 8.38, 15.71], [1.81, 7.33, 18.72], [-0.0, 6.29, 20.16], [-0.0, 8.38, 21.59], [1.74, 7.38, 24.54], [-0.04, 6.26, 25.97], [-0.02, 8.41, 27.49], [9.07, 1.04, 6.95], [1.81, 9.42, 8.39], [7.26, 2.09, 9.83], [9.07, 1.05, 12.84], [7.26, 0.0, 14.27], [7.26, 2.1, 15.71], [9.07, 1.05, 18.72], [7.26, 0.0, 20.16], [7.26, 2.1, 21.59], [9.07, 1.12, 24.6], [7.27, 0.07, 25.97], [7.16, 2.05, 27.61], [7.26, 4.18, 6.95], [5.44, 3.13, 8.39], [5.44, 5.23, 9.83], [7.26, 4.19, 12.84], [5.44, 3.14, 14.27], [5.44, 5.24, 15.71], [7.26, 4.19, 18.72], [5.44, 3.14, 20.16], [5.44, 5.24, 21.59], [7.31, 4.17, 24.6], [5.5, 3.14, 25.98], [5.34, 5.31, 27.42], [5.44, 7.33, 6.95], [3.62, 6.27, 8.39], [3.63, 8.38, 9.83], [5.44, 7.33, 12.84], [3.63, 6.29, 14.27], [3.63, 8.38, 15.71], [5.44, 7.33, 18.72], [3.63, 6.29, 20.16], [3.63, 8.38, 21.59], [5.51, 7.39, 24.54], [3.63, 6.3, 25.77], [3.63, 8.27, 27.42], [9.07, 3.15, 41.05], [6.35, 1.57, 40.01], [6.35, 4.72, 39.27], [9.07, 3.15, 38.02], [6.35, 1.58, 36.85], [6.35, 4.72, 35.83], [9.07, 3.15, 34.75], [6.32, 1.56, 33.71], [6.36, 4.72, 32.42], [-1.82, 3.15, 31.7], [6.34, 1.58, 30.68], [7.09, 4.3, 29.08], [3.63, 3.15, 41.05], [0.9, 1.57, 40.01], [0.9, 4.72, 39.27], [3.62, 3.15, 38.02], [0.9, 1.58, 36.85], [0.9, 4.72, 35.83], [3.62, 3.15, 34.75], [0.93, 1.56, 33.71], [0.89, 4.72, 32.41], [3.62, 3.17, 31.45], [0.92, 1.58, 30.68], [0.17, 4.3, 29.08], [6.35, 7.86, 41.05], [3.62, 6.29, 40.01], [9.07, 0.0, 39.27], [6.34, 7.86, 38.02], [3.63, 6.29, 36.85], [9.07, 0.01, 35.83], [6.35, 7.86, 34.75], [3.62, 6.29, 33.51], [9.08, 0.02, 32.41], [6.34, 7.86, 31.46], [3.63, 6.31, 30.14], [9.08, 0.86, 29.08], [0.9, 7.86, 41.05], [-1.82, 6.29, 40.01], [3.63, 0.0, 39.27], [0.9, 7.86, 38.02], [-1.82, 6.29, 36.85], [3.62, 0.01, 35.83], [0.9, 7.86, 34.75], [-1.82, 6.32, 33.71], [3.63, 0.01, 32.52], [0.92, 7.86, 31.46], [-1.81, 6.31, 30.68], [3.63, 0.01, 29.29]], "relaxed_positions_A": [[1.81, 1.04, 6.95], [5.44, 9.42, 8.39], [-0.0, 2.09, 9.83], [1.81, 1.05, 12.84], [0.0, 0.0, 14.27], [0.0, 2.1, 15.71], [1.81, 1.05, 18.72], [0.0, 0.0, 20.16], [0.0, 2.1, 21.59], [1.82, 1.05, 24.53], [-0.01, 0.07, 25.98], [0.07, 2.06, 27.57], [-0.0, 4.18, 6.95], [9.07, 3.13, 8.39], [-1.82, 5.23, 9.83], [0.0, 4.19, 12.84], [-1.81, 3.14, 14.27], [-1.81, 5.24, 15.71], [0.0, 4.19, 18.72], [-1.81, 3.14, 20.16], [-1.81, 5.24, 21.59], [-0.03, 4.18, 24.59], [-1.83, 3.16, 26.13], [-1.81, 5.33, 27.58], [-1.82, 7.33, 6.95], [7.25, 6.27, 8.39], [-3.63, 8.38, 9.83], [-1.81, 7.33, 12.84], [-3.63, 6.29, 14.27], [-3.63, 8.38, 15.71], [-1.81, 7.33, 18.72], [-3.63, 6.29, 20.16], [-3.63, 8.38, 21.59], [-1.81, 7.34, 24.53], [-3.58, 6.24, 25.99], [-3.62, 8.39, 27.49], [5.44, 1.04, 6.95], [-1.82, 9.42, 8.39], [3.63, 2.09, 9.83], [5.44, 1.05, 12.84], [3.63, 0.0, 14.27], [3.63, 2.1, 15.71], [5.44, 1.05, 18.72], [3.63, 0.0, 20.16], [3.63, 2.1, 21.59], [5.45, 1.05, 24.53], [3.63, 0.0, 25.92], [3.63, 2.09, 27.49], [3.63, 4.18, 6.95], [1.81, 3.13, 8.39], [1.81, 5.23, 9.83], [3.63, 4.19, 12.84], [1.81, 3.14, 14.27], [1.81, 5.24, 15.71], [3.63, 4.19, 18.72], [1.81, 3.14, 20.16], [1.81, 5.24, 21.59], [3.63, 4.14, 24.56], [1.76, 3.12, 25.98], [1.9, 5.29, 27.46], [1.81, 7.33, 6.95], [-0.01, 6.27, 8.39], [-0.0, 8.38, 9.83], [1.81, 7.33, 12.84], [0.0, 6.29, 14.27], [0.0, 8.38, 15.71], [1.81, 7.33, 18.72], [0.0, 6.29, 20.16], [0.0, 8.38, 21.59], [1.77, 7.37, 24.57], [-0.05, 6.25, 25.98], [-0.01, 8.39, 27.5], [9.07, 1.04, 6.95], [1.81, 9.42, 8.39], [7.26, 2.09, 9.83], [9.07, 1.05, 12.84], [7.26, 0.0, 14.27], [7.26, 2.1, 15.71], [9.07, 1.05, 18.72], [7.26, 0.0, 20.16], [7.26, 2.1, 21.59], [9.07, 1.09, 24.59], [7.27, 0.07, 25.98], [7.19, 2.05, 27.58], [7.26, 4.18, 6.95], [5.44, 3.13, 8.39], [5.44, 5.23, 9.83], [7.26, 4.19, 12.84], [5.44, 3.14, 14.27], [5.44, 5.24, 15.71], [7.26, 4.19, 18.72], [5.44, 3.14, 20.16], [5.44, 5.24, 21.59], [7.29, 4.18, 24.58], [5.52, 3.13, 25.99], [5.37, 5.29, 27.47], [5.44, 7.33, 6.95], [3.62, 6.27, 8.39], [3.63, 8.38, 9.83], [5.44, 7.33, 12.84], [3.63, 6.29, 14.27], [3.63, 8.38, 15.71], [5.44, 7.33, 18.72], [3.63, 6.29, 20.16], [3.63, 8.38, 21.59], [5.5, 7.36, 24.56], [3.65, 6.28, 25.83], [3.63, 8.3, 27.47], [9.06, 3.16, 41.02], [6.34, 1.58, 39.99], [6.34, 4.73, 39.25], [9.06, 3.16, 37.99], [6.34, 1.59, 36.82], [6.34, 4.73, 35.81], [9.06, 3.16, 34.73], [6.33, 1.58, 33.7], [6.35, 4.72, 32.43], [-1.8, 3.14, 31.76], [6.33, 1.57, 30.65], [7.14, 4.27, 29.11], [3.62, 3.16, 41.02], [0.89, 1.58, 39.99], [0.9, 4.73, 39.25], [3.61, 3.16, 37.99], [0.9, 1.59, 36.82], [0.89, 4.73, 35.81], [3.62, 3.16, 34.73], [0.91, 1.58, 33.72], [0.91, 4.73, 32.44], [3.63, 3.14, 31.53], [0.92, 1.57, 30.67], [0.14, 4.26, 29.11], [6.34, 7.87, 41.02], [3.62, 6.3, 39.99], [9.06, 0.01, 39.25], [6.34, 7.87, 37.99], [3.62, 6.3, 36.82], [9.06, 0.02, 35.81], [6.34, 7.87, 34.73], [3.63, 6.29, 33.53], [9.07, -0.0, 32.44], [6.36, 7.87, 31.53], [3.61, 6.31, 30.26], [9.09, 0.9, 29.11], [0.89, 7.87, 41.02], [-1.83, 6.3, 39.99], [3.62, 0.01, 39.25], [0.89, 7.87, 37.99], [-1.83, 6.3, 36.82], [3.62, 0.02, 35.81], [0.89, 7.87, 34.73], [-1.83, 6.31, 33.7], [3.62, 0.01, 32.57], [0.89, 7.87, 31.53], [-1.82, 6.31, 30.65], [3.62, 0.01, 29.28]], "largest_force_eV_per_A": 0.035}, "run_times": ["structure search with the learned potential PET-MAD and D3 (156 atoms): 225 s on 16 vCPUs (AMD EPYC).", "r²SCAN+rVV10 potentials and edges of a bulk crystal in our DFT code (3 atoms): 5 s on 16 vCPUs (AMD EPYC).", "HSE06 band edges of a bulk crystal in our DFT code (3 atoms): 8 s on 16 vCPUs (AMD EPYC).", "r²SCAN+rVV10 relaxation of a slab in our DFT code, 5 runs (48 to 156 atoms): 42 to 1,023 s each on 16 vCPUs (Intel Xeon).", "r²SCAN+rVV10 single point of a slab in our DFT code, 2 runs (156 atoms): 450 to 904 s each on 60 vCPUs (AMD EPYC, Intel Xeon).", "r²SCAN+rVV10 single point of a slab in our DFT code, 3 runs (48 to 108 atoms): 51 to 176 s each on 16 vCPUs (AMD EPYC, Intel Xeon)."]}